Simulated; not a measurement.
{"property": "local vibrational modes of a defect", "host": "diamond", "formula": "C", "defect": "an interstitial C", "symbol": "C_i", "charge": "+1", "space_group_of_the_host": "Fd-3m", "series": ["Local modes of an interstitial atom in diamond", "Local modes of C_i in diamond, by charge", "Local modes of C_i(+1) across hosts"], "method": "Every value is calculated by DFT, and not measured, in the plane-wave PAW program VASP 6.6.1, and is in the meta-GGA r²SCAN unless it's under another method's name. The cell has 96 sites, on the lattice of r²SCAN in our DFT code, with one mean-value k-point, a cutoff of 500 eV and the PAW file C_GW_new. Its charge has a uniform background, and its forces no correction for that. Each run began with a rough one in PBEsol, from neutral atoms, whose mismatch in charge can set off a BRMIX warning there. The form and spin that it starts from were the lowest at this charge in HSE06, in a search of many sites, shapes and spins in our DFT code, on an earlier build, in which this charge is stable for some Fermi levels. That leaves out states whose carrier spreads into the host's bands. Such a search misses a lower form in about 4% of cases. r²SCAN relaxed that start, and moved the light atom (C#1) by ±0.02 Å along three axes. The other force constants began as the perfect supercell's in r²SCAN, with guessed springs for new bonds. Those that a local mode needs were then calculated, by further moves along it, until at least 95% of it lay along calculated moves. That analysis is by our own code. To compare methods, the screened hybrid HSE06 and the GGAs PBEsol and RPBE were each set to relax the defect in that cell, and to move it there along the highest of those modes, up to three (only the highest of a degenerate set), allowing for a small change in their shape. All keep that one lattice. Each method's own would change its values. There is no dispersion term, spin–orbit coupling, temperature or zero-point expansion of the lattice.", "lab_check": "For modes of heavier atoms, r²SCAN passed a check against 45 measured lines in semiconductors, with none in an oxide. It found no mode for one. Its harmonic values of the rest were 2.0% off on average and 9% at worst, and its changes between defects in one host were 8% off, with the right sign in 269 of the 270 that were over 3%. HSE06 was about 2% off, and PBEsol and RPBE 3 to 4% too low. Over both H and heavier atoms, 45 isotope shifts were 4.6% off. Most of the measured lines were read in abstracts, reviews and tables, and no mode in a gap of the host's bands was among them.", "known_error": "In 95 defects in oxides, nitrides and other crystals with wide gaps, a cell of about twice this size changed local modes by 0.5% on average and 2.6% at most, but for one that relaxed otherwise. A 2×2×2 k-mesh changed those of about 120 defects by 0.2% on average and 3% at most. Harder PAW files at 950 eV changed 115 defects' modes by 0.5% on average and 7% at most. Moving every atom changed three defects' by at most 0.2%. A mode near a band's edge can count as local in one cell and not in another, and one can be missed if it's weakly localised, above all in a gap, or if it lies mostly on a displaced neighbour. Under 1,000 cm⁻¹ HSE06's values, which come from its forces, are now and then rough. ", "definitions": "A local mode here lies outside the perfect crystal's phonon bands (over 1% above their top, or in a gap and 2.5% clear of them), and has at least 30% of its kinetic energy on the light atoms and their neighbours. The defect's other atoms may have modes of their own, which are given apart, and only where they were calculated and lie over 2% above the bands. The point group is that of the atoms within about 3 Å of the defect, to 0.05 Å. Modes that it makes degenerate are given as one, at their mean, since the cell's shape and its k-points can split them, and can lower the point group too. Wavenumbers are harmonic unless they're called anharmonic, and are for each element's commonest isotope. Whether a mode shows in infrared absorption or Raman scattering isn't calculated. A light atom's force constants and own wavenumbers are with every other atom held, along its three principal axes, and aren't lines of a spectrum. Its quartiles are those of the wavenumbers among which its kinetic energy along that axis is shared once all atoms move. Inside the host's bands these are rough, since they rest mostly on the perfect crystal's force constants, and are no sharp lines. A small v is a vacancy.", "notes": ["It probably has at least one mode outside the host's bands that wasn't calculated, and so isn't listed."], "structure_in_r²SCAN": {"shape": "One C lies 0.64 Å from a 4-fold site of C, with 3 C at 1.28 to 1.41 Å. Of the host's other atoms, these have drawn apart: C–C from 1.54 to 2.20 Å and C–C from 1.54 to 2.18 Å.", "point_group": "D2, but within 0.15 Å of D2d", "atoms_Å": {"C#1": "0.000 0.000 0.000", "C#2": "0.001 -1.280 -0.018", "C#3": "0.969 0.458 0.912", "C#4": "-0.982 0.444 -0.913"}, "largest_force_left_eV/Å": 0.009}, "electrons_in_r²SCAN": {"net_spin_μB": 1, "moments_in_the_atoms'_spheres_μB": {"C#1": 0.28, "C#2": 0.26}, "least_gap_within_one_spin_at_the_k_point_eV": 0.83, "energies_of_other_net_spins_above_it_unrelaxed_eV": {"3 μB": 1.78}}, "top_of_the_host's_phonon_bands_in_r²SCAN": "1349 cm⁻¹, from the force constants of a perfect cell of 216 sites.", "local_modes": [{"r²SCAN_wavenumber_cm⁻¹": 1904, "degeneracy": 1, "lies": "41% above the host's phonon bands", "motion": "It mainly stretches C#2–C#1.", "shares_of_its_kinetic_energy": {"C#1": 0.5, "C#2": 0.49}, "moves_for_a_longest_of_1": {"C#1": "0.02 1.00 0.04", "C#2": "0.01 -1.00 -0.03", "C#3": "-0.02 -0.04 -0.05"}, "changes_of_bonds_with_those_moves": {"C#1–C#2": 2.0, "C#1–C#3": -0.42, "C#1–C#4": -0.3}, "direction_of_C#1's_move": "2° from a ⟨100⟩ direction", "isotopes_in_r²SCAN": [{"change": "¹³C in place of ¹²C at C#1", "wavenumber_cm⁻¹": 1868, "shift_cm⁻¹": -36.4}, {"change": "¹³C in place of ¹²C at C#2", "wavenumber_cm⁻¹": 1868, "shift_cm⁻¹": -36.1}], "by_method_cm⁻¹": {"r²SCAN": 1904, "HSE06": 1918, "PBEsol": 1861, "RPBE": 1869}, "methods'_range_as_%_of_their_mean": 3.1}, {"r²SCAN_wavenumber_cm⁻¹": 1524, "degeneracy": 1, "lies": "13% above the host's phonon bands", "shares_of_its_kinetic_energy": {"C#1": 0.49, "C#3": 0.26, "C#4": 0.22}, "moves_for_a_longest_of_1": {"C#1": "-0.77 0.02 -0.64", "C#2": "-0.03 -0.05 -0.01", "C#3": "0.54 0.24 0.43", "C#4": "0.52 -0.20 0.36"}, "changes_of_bonds_with_those_moves": {"C#1–C#3": 1.67, "C#1–C#4": -1.61}, "direction_of_C#1's_move": "6° from a ⟨110⟩ direction", "isotopes_in_r²SCAN": [{"change": "¹³C in place of ¹²C at C#1", "wavenumber_cm⁻¹": 1496, "shift_cm⁻¹": -28.4}], "by_method_cm⁻¹": {"r²SCAN": 1524, "HSE06": 1539, "PBEsol": 1514, "RPBE": 1517}, "methods'_range_as_%_of_their_mean": 1.6}], "light_atoms_in_r²SCAN": [{"atom": "C#1", "neighbours_Å": {"C#2": 1.28, "C#3": 1.407, "C#4": 1.412}, "principal_axes": [{"axis": "0.02 1.00 0.04", "force_constant_eV/Å²": 94.2, "own_wavenumber_cm⁻¹": 1461, "quartiles_cm⁻¹": [680, 1340, 1900]}, {"axis": "0.80 -0.04 0.61", "force_constant_eV/Å²": 61.2, "own_wavenumber_cm⁻¹": 1177, "quartiles_cm⁻¹": [630, 1280, 1520]}, {"axis": "0.61 0.02 -0.79", "force_constant_eV/Å²": 17.0, "own_wavenumber_cm⁻¹": 621, "quartiles_cm⁻¹": [480, 590, 650]}]}], "bonds_by_method_Å": {"C#1–C#2": {"r²SCAN": 1.28, "HSE06": 1.28, "PBEsol": 1.288, "RPBE": 1.288}}, "host_crystal": {"primitive_cell_Å": ["0.0000 1.7799 -1.7799", "-1.7799 -1.7799 0.0000", "0.0000 1.7799 1.7799"], "supercell_matrices": {"96 sites": [[2, 4, 4], [0, 4, 1], [-2, 0, 3]]}}, "run_times": ["r²SCAN relaxation, force constants and local modes, in VASP, in the small cell (97 atoms): 2,634 s on 16 vCPUs (AMD EPYC).", "HSE06 relaxation and displacements, in VASP, in the small cell (97 atoms): 969 s on 32 vCPUs (Intel Xeon).", "PBEsol relaxation and displacements, in VASP, in the small cell (97 atoms): 464 s on 16 vCPUs (AMD EPYC).", "RPBE relaxation and displacements, in VASP, in the small cell (97 atoms): 487 s on 16 vCPUs (AMD EPYC).", "r²SCAN single point at another spin, in VASP, in the small cell (97 atoms): 91 s on 16 vCPUs (AMD EPYC)."]}